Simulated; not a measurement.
{"formula": "Sn2B2O5", "space_group": "P1", "property": "infrared spectrum", "method": {"name": "r²SCAN, from the harmonic vibrations at Γ and the Born charges", "program": "dft", "known_error": "In our tests of r²SCAN on 200 measured infrared and Raman lines of 41 crystals, half of the frequencies were within 1.6% and nine in ten within 7%, soft ones worst, but no intensity was compared with a measurement."}, "notes": ["By symmetry, the optical modes are 78A, seen in both Raman and infrared spectra.", "Only a few kinds of bond are examined in naming a mode's motion, so it may also stretch others.", "The lines are at their harmonic, transverse frequencies. Stability away from Γ wasn't calculated. Intensities are areas, averaged over directions and for a mole of the formula as it's written. A relative one has the largest as 100. Only the main shares of the kinetic energy are given.", "The values leave out spin–orbit coupling.", "The remaining notes are on the crystal's structure and ground state.", "The gap in r²SCAN is typically 20 to 30% too narrow, by our tests."], "caution": "Some of these results are doubtful; see the notes after them.", "structure": {"cell": {"a": 6.851, "b": 7.158, "c": 7.808, "alpha": 76.76, "beta": 77.17, "gamma": 72.99}, "sites": [["Sn", "1a", 0, 0, 0], ["Sn", "1a", 0.003, 0.0504, 0.5154], ["Sn", "1a", 0.1807, 0.5266, 0.3263], ["Sn", "1a", 0.5665, 0.9472, 0.8605], ["Sn", "1a", 0.6698, 0.468, 0.648], ["Sn", "1a", 0.7456, 0.4684, 0.179], ["B", "1a", 0.0379, 0.6313, 0.7962], ["B", "1a", 0.1864, 0.2974, 0.6969], ["B", "1a", 0.1968, 0.3375, 1.0013], ["B", "1a", 0.4974, 0.8446, 0.3984], ["B", "1a", 0.5226, 0.1455, 0.1619], ["B", "1a", 0.533, 0.1466, 0.4837], ["O", "1a", 0.0143, 0.259, 0.0804], ["O", "1a", 0.0453, 0.1679, 0.7296], ["O", "1a", 0.0676, 0.5101, 0.6732], ["O", "1a", 0.1181, 0.5547, 0.9507], ["O", "1a", 0.3061, 0.2517, 0.8409], ["O", "1a", 0.3227, 0.2792, 0.521], ["O", "1a", 0.3335, 0.3052, 0.1322], ["O", "1a", 0.4745, 0.9525, 0.2322], ["O", "1a", 0.5006, 0.6479, 0.4407], ["O", "1a", 0.5268, 0.9387, 0.5238], ["O", "1a", 0.6173, 0.2021, 0.2935], ["O", "1a", 0.6654, 0.1646, 0.6024], ["O", "1a", 0.6719, 0.1241, 0.9962], ["O", "1a", 0.903, 0.4072, 0.4052], ["O", "1a", 0.9259, 0.8256, 0.7657]], "relaxed_in": "r²SCAN", "starting_structure": "a guess, made by putting other elements into another crystal's structure, and relaxing or resizing it with learned potentials"}, "values": {"infrared_active_lines": 78, "strongest_line_cm-1": 955, "its_intensity_km_per_mol": 963, "total_intensity_km_per_mol": 9289, "highest_polar_longitudinal_frequency_cm-1": 1379, "lines": [{"frequency_cm-1": 58, "symmetry": "A", "relative_intensity": 0, "raman_active": true, "kinetic_energy": "Sn 94%"}, {"frequency_cm-1": 66, "symmetry": "A", "relative_intensity": 0, "raman_active": true, "kinetic_energy": "Sn 87%"}, {"frequency_cm-1": 74, "symmetry": "A", "relative_intensity": 3, "raman_active": true, "kinetic_energy": "Sn 88%"}, {"frequency_cm-1": 81, "symmetry": "A", "relative_intensity": 0, "raman_active": true, "kinetic_energy": "Sn 90%"}, {"frequency_cm-1": 87, "symmetry": "A", "relative_intensity": 2, "raman_active": true, "kinetic_energy": "Sn 89%"}, {"frequency_cm-1": 93, "symmetry": "A", "relative_intensity": 1, "raman_active": true, "kinetic_energy": "Sn 95%"}, {"frequency_cm-1": 94, "symmetry": "A", "relative_intensity": 2, "raman_active": true, "kinetic_energy": "Sn 87%"}, {"frequency_cm-1": 105, "symmetry": "A", "relative_intensity": 1, "raman_active": true, "kinetic_energy": "Sn 84%"}, {"frequency_cm-1": 108, "symmetry": "A", "relative_intensity": 0, "raman_active": true, "kinetic_energy": "Sn 77%, O 20%"}, {"frequency_cm-1": 118, "symmetry": "A", "relative_intensity": 2, "raman_active": true, "kinetic_energy": "Sn 70%, O 26%"}, {"frequency_cm-1": 125, "symmetry": "A", "relative_intensity": 4, "raman_active": true, "kinetic_energy": "Sn 60%, O 34%"}, {"frequency_cm-1": 129, "symmetry": "A", "relative_intensity": 0, "raman_active": true, "kinetic_energy": "Sn 81%, O 17%"}, {"frequency_cm-1": 137, "symmetry": "A", "relative_intensity": 3, "raman_active": true, "kinetic_energy": "Sn 61%, O 35%"}, {"frequency_cm-1": 140, "symmetry": "A", "relative_intensity": 2, "raman_active": true, "kinetic_energy": "Sn 63%, O 33%"}, {"frequency_cm-1": 141, "symmetry": "A", "relative_intensity": 2, "raman_active": true, "kinetic_energy": "Sn 51%, O 43%"}, {"frequency_cm-1": 154, "symmetry": "A", "relative_intensity": 1, "raman_active": true, "kinetic_energy": "O 55%, Sn 41%"}, {"frequency_cm-1": 160, "symmetry": "A", "relative_intensity": 15, "raman_active": true, "kinetic_energy": "Sn 51%, O 40%"}, {"frequency_cm-1": 169, "symmetry": "A", "relative_intensity": 2, "raman_active": true, "kinetic_energy": "Sn 53%, O 39%"}, {"frequency_cm-1": 181, "symmetry": "A", "relative_intensity": 9, "raman_active": true, "kinetic_energy": "O 50%, Sn 44%"}, {"frequency_cm-1": 187, "symmetry": "A", "relative_intensity": 18, "raman_active": true, "kinetic_energy": "O 54%, Sn 38%"}, {"frequency_cm-1": 201, "symmetry": "A", "relative_intensity": 0, "raman_active": true, "kinetic_energy": "O 57%, Sn 38%"}, {"frequency_cm-1": 213, "symmetry": "A", "relative_intensity": 7, "raman_active": true, "kinetic_energy": "O 74%, Sn 18%"}, {"frequency_cm-1": 218, "symmetry": "A", "relative_intensity": 18, "raman_active": true, "kinetic_energy": "O 60%, Sn 29%"}, {"frequency_cm-1": 225, "symmetry": "A", "relative_intensity": 8, "raman_active": true, "kinetic_energy": "O 75%, Sn 17%"}, {"frequency_cm-1": 243, "symmetry": "A", "relative_intensity": 8, "raman_active": true, "kinetic_energy": "O 83%"}, {"frequency_cm-1": 253, "symmetry": "A", "relative_intensity": 4, "raman_active": true, "kinetic_energy": "O 75%, Sn 17%"}, {"frequency_cm-1": 282, "symmetry": "A", "relative_intensity": 6, "raman_active": true, "kinetic_energy": "O 81%"}, {"frequency_cm-1": 287, "symmetry": "A", "relative_intensity": 8, "raman_active": true, "kinetic_energy": "O 89%"}, {"frequency_cm-1": 306, "symmetry": "A", "relative_intensity": 9, "raman_active": true, "kinetic_energy": "O 90%"}, {"frequency_cm-1": 314, "symmetry": "A", "relative_intensity": 2, "raman_active": true, "kinetic_energy": "O 88%"}, {"frequency_cm-1": 348, "symmetry": "A", "relative_intensity": 2, "raman_active": true, "kinetic_energy": "O 85%"}, {"frequency_cm-1": 358, "symmetry": "A", "relative_intensity": 6, "raman_active": true, "kinetic_energy": "O 94%"}, {"frequency_cm-1": 362, "symmetry": "A", "relative_intensity": 8, "raman_active": true, "kinetic_energy": "O 93%"}, {"frequency_cm-1": 372, "symmetry": "A", "relative_intensity": 6, "raman_active": true, "kinetic_energy": "O 93%"}, {"frequency_cm-1": 387, "symmetry": "A", "relative_intensity": 11, "raman_active": true, "kinetic_energy": "O 92%"}, {"frequency_cm-1": 409, "symmetry": "A", "relative_intensity": 9, "raman_active": true, "kinetic_energy": "O 93%"}, {"frequency_cm-1": 422, "symmetry": "A", "relative_intensity": 6, "raman_active": true, "kinetic_energy": "O 95%"}, {"frequency_cm-1": 425, "symmetry": "A", "relative_intensity": 22, "raman_active": true, "kinetic_energy": "O 94%"}, {"frequency_cm-1": 443, "symmetry": "A", "relative_intensity": 1, "raman_active": true, "kinetic_energy": "O 90%"}, {"frequency_cm-1": 463, "symmetry": "A", "relative_intensity": 3, "raman_active": true, "kinetic_energy": "O 95%"}, {"frequency_cm-1": 468, "symmetry": "A", "relative_intensity": 5, "raman_active": true, "kinetic_energy": "O 87%"}, {"frequency_cm-1": 487, "symmetry": "A", "relative_intensity": 0, "raman_active": true, "kinetic_energy": "O 89%"}, {"frequency_cm-1": 503, "symmetry": "A", "relative_intensity": 2, "raman_active": true, "kinetic_energy": "O 85%"}, {"frequency_cm-1": 523, "symmetry": "A", "relative_intensity": 4, "raman_active": true, "kinetic_energy": "O 83%, B 16%"}, {"frequency_cm-1": 542, "symmetry": "A", "relative_intensity": 0, "raman_active": true, "kinetic_energy": "O 87%"}, {"frequency_cm-1": 558, "symmetry": "A", "relative_intensity": 9, "raman_active": true, "kinetic_energy": "O 78%, B 21%"}, {"frequency_cm-1": 580, "symmetry": "A", "relative_intensity": 2, "raman_active": true, "kinetic_energy": "O 86%"}, {"frequency_cm-1": 594, "symmetry": "A", "relative_intensity": 0, "raman_active": true, "kinetic_energy": "O 86%"}, {"frequency_cm-1": 606, "symmetry": "A", "relative_intensity": 8, "raman_active": true, "kinetic_energy": "O 79%, B 20%"}, {"frequency_cm-1": 636, "symmetry": "A", "relative_intensity": 3, "raman_active": true, "kinetic_energy": "O 69%, B 31%"}, {"frequency_cm-1": 655, "symmetry": "A", "relative_intensity": 6, "raman_active": true, "kinetic_energy": "O 85%"}, {"frequency_cm-1": 670, "symmetry": "A", "relative_intensity": 3, "raman_active": true, "kinetic_energy": "B 58%, O 42%"}, {"frequency_cm-1": 676, "symmetry": "A", "relative_intensity": 3, "raman_active": true, "kinetic_energy": "O 84%, B 16%"}, {"frequency_cm-1": 699, "symmetry": "A", "relative_intensity": 4, "raman_active": true, "kinetic_energy": "B 56%, O 44%"}, {"frequency_cm-1": 706, "symmetry": "A", "relative_intensity": 8, "raman_active": true, "kinetic_energy": "O 67%, B 33%"}, {"frequency_cm-1": 711, "symmetry": "A", "relative_intensity": 14, "raman_active": true, "kinetic_energy": "O 76%, B 24%"}, {"frequency_cm-1": 732, "symmetry": "A", "relative_intensity": 6, "raman_active": true, "kinetic_energy": "O 83%, B 17%"}, {"frequency_cm-1": 758, "symmetry": "A", "relative_intensity": 2, "raman_active": true, "kinetic_energy": "O 93%"}, {"frequency_cm-1": 769, "symmetry": "A", "relative_intensity": 0, "raman_active": true, "kinetic_energy": "O 76%, B 24%"}, {"frequency_cm-1": 821, "symmetry": "A", "relative_intensity": 0, "raman_active": true, "kinetic_energy": "O 58%, B 42%", "motion": "stretches B–O"}, {"frequency_cm-1": 848, "symmetry": "A", "relative_intensity": 32, "raman_active": true, "kinetic_energy": "B 62%, O 38%", "motion": "stretches B–O"}, {"frequency_cm-1": 870, "symmetry": "A", "relative_intensity": 69, "raman_active": true, "kinetic_energy": "B 64%, O 36%", "motion": "stretches B–O"}, {"frequency_cm-1": 889, "symmetry": "A", "relative_intensity": 55, "raman_active": true, "kinetic_energy": "B 59%, O 41%", "motion": "stretches B–O"}, {"frequency_cm-1": 899, "symmetry": "A", "relative_intensity": 45, "raman_active": true, "kinetic_energy": "B 58%, O 42%", "motion": "stretches B–O"}, {"frequency_cm-1": 908, "symmetry": "A", "relative_intensity": 6, "raman_active": true, "kinetic_energy": "B 61%, O 39%", "motion": "stretches B–O"}, {"frequency_cm-1": 923, "symmetry": "A", "relative_intensity": 13, "raman_active": true, "kinetic_energy": "B 50%, O 50%", "motion": "stretches B–O"}, {"frequency_cm-1": 934, "symmetry": "A", "relative_intensity": 36, "raman_active": true, "kinetic_energy": "B 61%, O 39%", "motion": "stretches B–O"}, {"frequency_cm-1": 955, "symmetry": "A", "relative_intensity": 100, "raman_active": true, "kinetic_energy": "O 51%, B 49%", "motion": "stretches B–O"}, {"frequency_cm-1": 980, "symmetry": "A", "relative_intensity": 7, "raman_active": true, "kinetic_energy": "B 60%, O 40%", "motion": "stretches B–O"}, {"frequency_cm-1": 1000, "symmetry": "A", "relative_intensity": 20, "raman_active": true, "kinetic_energy": "B 74%, O 26%", "motion": "stretches B–O"}, {"frequency_cm-1": 1016, "symmetry": "A", "relative_intensity": 25, "raman_active": true, "kinetic_energy": "B 69%, O 30%", "motion": "stretches B–O"}, {"frequency_cm-1": 1059, "symmetry": "A", "relative_intensity": 22, "raman_active": true, "kinetic_energy": "O 55%, B 45%", "motion": "stretches B–O"}, {"frequency_cm-1": 1076, "symmetry": "A", "relative_intensity": 19, "raman_active": true, "kinetic_energy": "B 53%, O 47%", "motion": "stretches B–O"}, {"frequency_cm-1": 1090, "symmetry": "A", "relative_intensity": 36, "raman_active": true, "kinetic_energy": "B 62%, O 38%", "motion": "stretches B–O"}, {"frequency_cm-1": 1271, "symmetry": "A", "relative_intensity": 11, "raman_active": true, "kinetic_energy": "B 72%, O 28%", "motion": "stretches B–O"}, {"frequency_cm-1": 1283, "symmetry": "A", "relative_intensity": 84, "raman_active": true, "kinetic_energy": "B 72%, O 28%", "motion": "stretches B–O"}, {"frequency_cm-1": 1317, "symmetry": "A", "relative_intensity": 33, "raman_active": true, "kinetic_energy": "B 73%, O 27%", "motion": "stretches B–O"}, {"frequency_cm-1": 1345, "symmetry": "A", "relative_intensity": 60, "raman_active": true, "kinetic_energy": "B 75%, O 25%", "motion": "stretches B–O"}]}, "ground_state": {"method": "r²SCAN", "program": "dft", "energy_above_hull_meV_per_atom": 31, "magnetic_order": "none"}, "notes_on_the_results": {"notes": ["The second strongest line, at 1283 cm⁻¹, is 84% as strong as the strongest, so a small error could make them change places.", "The Born charges, as means over directions and each element's atoms, are 2.96 for Sn, 2.56 for B and −2.21 for O. A line's dipole needn't follow from the mean Born charges, since their principal values run from 2.11 to 3.58 for Sn, from 0.51 to 3.97 for B and from −3.34 to −1.01 for O."]}, "run_times": {"this_property": ["r²SCAN DFPT Γ-point phonons, permittivity and Born charges with their ground state (27 atoms, 48 k-points, further k-points of its own for the field's response): 7.0 min on 16 vCPUs (Intel Xeon)."]}}